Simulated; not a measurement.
{"property": "nucleation of a metal on a surface: a small cluster, flat against heaped", "metal": "Al", "atoms": 2, "substrate": "bare RuO₂(110)", "series": ["Al clusters on bare RuO₂(110), by the number of atoms", "Clusters of 2 atoms on bare RuO₂(110), by the metal", "Clusters of 2 Al atoms, by the substrate"], "slab": "The slab was cut from the bulk crystal, with 3 trilayers. The lowest is held at the bulk's places. Its cell has 108 atoms. This slab's lowest state is magnetic in r²SCAN+rVV10, and more weakly so in RPBE, which wasn't checked against a measurement.", "method": "Plane-wave PAW DFT, with a dipole correction, a 3×3 k-mesh and 0.15 eV of Gaussian smearing, from which the energies are extrapolated to none. PBEsol (cutoff 510 eV) chose the structures. r²SCAN+rVV10 (570 eV) and RPBE (510 eV) relaxed those again wherever they give a value, with no wider search. All are on r²SCAN+rVV10's lattice. In the DFT code each final energy had a search for lower electronic states with collinear spins, which doesn't try every magnetic order. There is no spin–orbit, zero-point or thermal term, and no vibrations were calculated. The free atom is in each method's lowest state, which needn't be the real atom's.", "search": "The learned potentials PET-MAD-S v1.6.0 and PET-OMat-S v1.0.0 (with D3) and a third one relaxed 350 random, grown and altered starts, and any that split or came within 4.3 Å of its periodic image was dropped. PBEsol at 450 eV on a 2×2 k-mesh shifted off Γ began to relax 17 of their low structures, and went on with 8, of which 5 had the full settings. A potential also chose some of the relaxations' steps, but every structure here ends on DFT's own forces (at most 0.06 eV/Å, or 0.08 in the other relaxed methods).", "definitions": "A cluster is heaped if an atom sits on top of others, or stands over 1.2 Å above one and clearly further from the slab, so an upright one counts. Any other is called flat, and can be tilted, puckered or even three-dimensional. Either may be a saddle. One under which a bond of the slab has parted counts apart, as reacted. Reactions, alloying and defects weren't searched for. But for their difference, the energies are of the lower of flat and heaped, and a positive binding is a gain.", "known_errors": "This method missed our own marks against measurements. In r²SCAN+rVV10, dimers' binding on metals had a median error of 47% (0.09 eV; always guessing the measured median gives 34%), too strong in 6 of 14, with the right sign in 10 of 11 changes over 0.1 eV. Lone atoms' binding, nearly all on metals, had a median error of 26% (0.53 eV; always guessing the measured median gives 15%), too strong in 21 of 26, with the right sign in 48 of 62 changes over 0.1 eV. Whether the flat cluster of six is the lower gave the observed wetting in 50 of 59 pairs, and wrongly said 'wets' in 9 and 'does not wet' in 0, while guessing that metals alone are wetted gets 50. No nitride, silica or passivated face was among these. A search of twice the effort from another seed, on 25 random pairs of this sort, ended over 0.1 eV lower for 8 of 129 structures and as much higher for 1 (by at most 1.2 eV, or 11% of that one's binding against free atoms). It found 6 forms that the first hadn't, and missed 3. With a denser mesh (and a metal one layer thicker) or a wider sheet, the binding per atom of 12 clusters of four against free atoms moved by at most 0.09 eV (2%). Heaped less flat moved by at most 0.11 eV (10% of its mean size), but for one case whose new search missed the lowest heap, by 2.0 eV.", "doubts": ["Some of these results are doubtful; see the notes after them."], "energies_eV": {"heaped less flat, for the whole cluster (positive if flat is lower)": {"PBEsol": 3.65, "r²SCAN+rVV10": 3.7, "RPBE": 2.75}, "binding per atom, against lone adatoms": {"PBEsol": 0.55, "r²SCAN+rVV10": 0.32, "RPBE": 0.37}, "binding of the last atom, against a lone adatom": {"PBEsol": 1.1, "r²SCAN+rVV10": 0.64, "RPBE": 0.74}, "energy per atom over the bulk metal": {"PBEsol": -1.3, "r²SCAN+rVV10": -1.53, "RPBE": -1.13}, "binding per atom, against free atoms": {"PBEsol": 5.11, "r²SCAN+rVV10": 5.27, "RPBE": 4.28}}, "agreement_on_the_sign": {"heaped less flat, for the whole cluster (positive if flat is lower)": "all 3 methods agree", "binding per atom, against lone adatoms": "all 3 methods agree"}, "changes_of_form": ["Of the heaped structures that PBEsol followed, 4 became flat. So the one that is given may be barely stable, or a saddle."], "reacted_over_the_lowest_intact_in_PBEsol_eV": -0.5, "structures_in_PBEsol": {"surface_cell_ang": [[11.25, 0.0], [-4.16, 10.45]], "flat": {"shape": "a line", "raised_atoms": 0, "distances_between_neighbours_ang": [2.95], "each_atom's_nearest_in_the_slab_ang": ["O 1.85, O 1.89, O 1.89", "O 1.85, O 1.90, O 1.90"], "heights_over_the_clean_slab's_highest_atom_but_H_ang": [0.47, 0.47], "largest_move_of_a_slab_atom_but_H_ang": 0.48, "bader_charge_e": 3.49, "atoms'_Hirshfeld_moments_muB": [0.0, 0.0], "moment_of_the_cell_muB": 3.2, "work_function_eV": 4.8, "binding_within_the_cluster_lifted_off_and_frozen_eV": 1.69, "binding_of_that_frozen_cluster_to_the_slab_eV": 8.53, "distance_to_its_periodic_image_ang": 9.7, "atoms_from_its_middle_ang": ["Al -0.83 -1.22 0.00", "Al 0.83 1.22 0.00"], "nearest_slab_atoms_ang": ["O 0.69 1.02 -1.84", "O -0.69 -1.02 -1.84", "O -0.41 -3.05 -0.30", "O -2.68 -1.51 -0.30", "O 2.68 1.51 -0.30", "O 0.41 3.05 -0.30", "Ru -1.82 -2.68 -1.71", "Ru 1.82 2.68 -1.71", "Ru -1.36 0.92 -1.79", "Ru 1.36 -0.92 -1.79"]}, "heaped": {"shape": "a line", "raised_atoms": 1, "distances_between_neighbours_ang": [2.78], "each_atom's_nearest_in_the_slab_ang": ["O 4.08", "O 1.79, O 1.79"], "heights_over_the_clean_slab's_highest_atom_but_H_ang": [4.06, 1.28], "largest_move_of_a_slab_atom_but_H_ang": 0.25, "bader_charge_e": 1.7, "atoms'_Hirshfeld_moments_muB": [0.0, 0.0], "moment_of_the_cell_muB": 5.7, "work_function_eV": 4.13, "binding_within_the_cluster_lifted_off_and_frozen_eV": 1.75, "binding_of_that_frozen_cluster_to_the_slab_eV": 4.82, "distance_to_its_periodic_image_ang": 11.3, "atoms_from_its_middle_ang": ["Al -0.02 0.00 1.39", "Al 0.02 0.00 -1.39"], "nearest_slab_atoms_ang": ["O 1.23 -0.80 -2.43", "O -1.18 0.83 -2.43", "Ru 0.03 0.01 -3.90", "O -1.06 -1.59 -3.87", "O 1.12 1.62 -3.87"]}, "reacted": {"shape": "a line", "distances_between_neighbours_ang": [2.8], "each_atom's_nearest_in_the_slab_ang": ["O 1.71, O 1.73, O 1.85", "O 1.74, O 1.76, O 1.87"], "heights_over_the_clean_slab's_highest_atom_but_H_ang": [0.72, 0.48], "slab_bonds_parted": {"O–Ru": 3}, "largest_move_of_a_slab_atom_but_H_ang": 2.64, "bader_charge_e": 4.7, "atoms'_Hirshfeld_moments_muB": [0.0, 0.0], "moment_of_the_cell_muB": 5.2, "work_function_eV": 5.05, "distance_to_its_periodic_image_ang": 8.8, "atoms_from_its_middle_ang": ["Al 1.28 -0.56 0.12", "Al -1.28 0.56 -0.12"], "nearest_slab_atoms_ang": ["O -0.25 -0.44 0.87", "O 2.92 -0.02 0.27", "O -1.06 2.28 -0.46", "O 1.65 -1.74 -1.25", "O -0.83 -0.03 -1.84", "Ru 2.89 -0.04 -1.66", "Ru -2.94 -0.17 -1.85", "Ru 0.43 1.56 -1.84", "O -3.45 1.73 -1.71", "Ru -0.31 -1.97 -1.90", "O -2.24 -2.02 -1.79", "Ru -2.32 3.31 -1.71"]}}, "lone_adatom": {"binding_against_the_free_atom_eV": {"PBEsol": 4.56, "r²SCAN+rVV10": 4.95, "RPBE": 3.91}, "in_PBEsol": {"each_atom's_nearest_in_the_slab_ang": ["O 1.84, O 1.84, O 1.92"], "heights_over_the_clean_slab's_highest_atom_but_H_ang": [0.76], "largest_move_of_a_slab_atom_but_H_ang": 0.26, "bader_charge_e": 1.78, "atoms'_Hirshfeld_moments_muB": [-0.6], "moment_of_the_cell_muB": 4.8, "work_function_eV": 4.99}}, "free_atom's_unpaired_electrons": {"PBEsol": 1.0, "r²SCAN+rVV10": 1.0, "RPBE": 1.0}, "bulk_metal_cohesive_energy_eV": {"PBEsol": 3.81, "r²SCAN+rVV10": 3.74, "RPBE": 3.16}, "clean_slab_in_PBEsol": {"work_function_eV": 5.39}, "notes_on_the_results": {"doubts": ["With 2 Al a reacted structure lies lower in PBEsol, so the intact ones that the energies use are only metastable.", "The clean slab is magnetic in PBEsol, r²SCAN+rVV10 and RPBE, which may be an artefact, and the energies there include whatever of that magnetism the metal quenches."]}, "run_times": ["relaxations with a learned potential, and not DFT, 5 runs (109 to 110 atoms): 1 to 15 s each on one shared H100.", "search for a cluster's structures on the learned potential PET-MAD-S v1.6.0, 2 runs (109 to 110 atoms): 399 to 886 s each on 8 vCPUs (AMD EPYC).", "search for a cluster's structures on the learned potential PET-OMat-S v1.0.0, 2 runs (109 to 110 atoms): 223 to 471 s each on 8 vCPUs (AMD EPYC, Intel Xeon).", "PBEsol points of a first look at a cluster, in the DFT code, 12 runs (109 to 110 atoms): 103 to 1,133 s each on 16 vCPUs (AMD EPYC, AMD EPYC 9755, Intel Xeon, Intel Xeon 6975P-C, Intel Xeon Platinum 8488C).", "PBEsol points of a first look at a cluster (first steps chosen on PET-MAD-S v1.6.0, corrected to them), in the DFT code, 3 runs (109 to 110 atoms): 98 to 283 s each on 16 vCPUs (AMD EPYC, Intel Xeon).", "PBEsol points of a first look at a cluster (first steps chosen on PET-OMat-S v1.0.0, corrected to them), in the DFT code, 10 runs (109 to 110 atoms): 124 to 536 s each on 16 vCPUs (AMD EPYC, AMD EPYC 9755, Intel Xeon, Intel Xeon 6975P-C).", "PBEsol points that relax a cluster, in the DFT code, 4 runs (109 to 110 atoms): 409 to 660 s each on 16 vCPUs (AMD EPYC 9755, Intel Xeon).", "PBEsol points that relax a cluster (first steps chosen on PET-OMat-S v1.0.0, corrected to them), in the DFT code, 5 runs (109 to 110 atoms): 76 to 979 s each on 16 vCPUs (AMD EPYC, AMD EPYC 9755, Intel Xeon).", "PBEsol points that relax a cluster, with the search for lower states, in the DFT code, 4 runs (109 to 110 atoms): 550 to 1,097 s each on 32 vCPUs (AMD EPYC, AMD EPYC 9755, Intel Xeon).", "PBEsol points that relax a cluster, with the search for lower states (first steps chosen on PET-OMat-S v1.0.0, corrected to them), in the DFT code, 4 runs (109 to 110 atoms): 591 to 2,068 s each on 32 vCPUs (AMD EPYC, AMD EPYC 9755).", "r²SCAN+rVV10 points that relax a cluster, with the search for lower states, in the DFT code, 2 runs (110 atoms): 751 to 1,399 s each on 32 vCPUs (AMD EPYC).", "RPBE points that relax a cluster, with the search for lower states, in the DFT code, 2 runs (110 atoms): 696 to 852 s each on 32 vCPUs (AMD EPYC, Intel Xeon).", "PBEsol single points of a cluster lifted off its slab, with the search for lower states, in the DFT code, 2 runs (2 atoms): 60 to 74 s each on 8 vCPUs (Intel Xeon).", "r²SCAN+rVV10 relaxation of a clean slab (108 atoms): 725 s on 16 vCPUs (AMD EPYC).", "PBEsol relaxation of a clean slab, 2 runs (108 atoms): 105 to 591 s each on 16 vCPUs (AMD EPYC).", "test of whether clusters break a slab's bonds, on the learned potential PET-MAD-S v1.6.0 (112 atoms): 370 s on 4 vCPUs (AMD EPYC).", "test of whether clusters break a slab's bonds, on the learned potential PET-OMat-S v1.0.0 (112 atoms): 267 s on 4 vCPUs (AMD EPYC).", "drawing of a cluster's random starts, 14 runs (109 to 114 atoms): 3 to 5 s each on 4 vCPUs (AMD EPYC, Intel Xeon).", "r²SCAN+rVV10 points that relax a cluster, with the search for lower states (first steps chosen on PET-OMat-S v1.0.0, corrected to them), in the DFT code (109 atoms): 919 s on 32 vCPUs (Intel Xeon).", "RPBE relaxation of a clean slab, 2 runs (108 atoms): 111 to 871 s each on 16 vCPUs (AMD EPYC, Intel Xeon).", "RPBE points that relax a cluster, with the search for lower states (first steps chosen on PET-OMat-S v1.0.0, corrected to them), in the DFT code (109 atoms): 948 s on 32 vCPUs (Intel Xeon).", "PBEsol single point of a clean slab, with the search for lower states, in the DFT code (108 atoms): 368 s on 16 vCPUs (AMD EPYC).", "PBEsol states of a free atom in the DFT code (1 atoms): 78 s on 8 vCPUs (AMD EPYC).", "PBEsol relaxation of a bulk metal in the DFT code (1 atoms): 6 s on 8 vCPUs (AMD EPYC).", "r²SCAN+rVV10 single point of a clean slab, with the search for lower states, in the DFT code (108 atoms): 645 s on 16 vCPUs (AMD EPYC).", "r²SCAN+rVV10 states of a free atom in the DFT code (1 atoms): 332 s on 8 vCPUs (AMD EPYC).", "r²SCAN+rVV10 relaxation of a bulk metal in the DFT code (1 atoms): 8 s on 8 vCPUs (AMD EPYC).", "RPBE single point of a clean slab, with the search for lower states, in the DFT code (108 atoms): 355 s on 16 vCPUs (AMD EPYC).", "RPBE states of a free atom in the DFT code (1 atoms): 42 s on 8 vCPUs (AMD EPYC).", "RPBE relaxation of a bulk metal in the DFT code (1 atoms): 9 s on 8 vCPUs (AMD EPYC)."]}